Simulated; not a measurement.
{"material": "amorphous Si₆₃Sc₂₉Al₈ oxynitride with 17% N", "family": "silicate, aluminate and oxynitride glasses", "design": {"Al": 8, "Mg": 0, "Sr": 0, "La": 0, "Y": 0, "Sc": 29, "Ta": 0, "Ti": 0, "nitrogen": 17}, "nominal_atomic_percent": {"Si": 23.57, "Sc": 10.85, "Al": 2.99, "O": 51.95, "N": 10.64}, "method": "One small cell of this glass, which a learned potential quenched from the melt. r²SCAN in the DFT code relaxed the atoms without spin, in a cell whose volume the potential had set, and HSE06 was run on the result. A gap lies between a cell's highest filled and lowest empty levels at Γ, so tail and defect states count. The formation energy is from the elements' crystals and O₂ and N₂ molecules, with no correction. The quench is many orders of magnitude faster than any real melt's, and the glass has no hydrogen or pores, so a deposited film may be denser or lighter. This composition may crystallise, unmix or lose nitrogen when it is really melted.", "check_against_measurements": "None of these values has been checked against measurements.", "atoms_in_the_cell": {"Al": 2, "N": 8, "O": 41, "Sc": 8, "Si": 19}, "shows_crystalline_order": false, "formation_energy_ev_per_atom": -2.816, "r2scan_gap_ev": 3.722, "hse06_gap_ev": 4.95, "relaxation": {"converged": true, "steps": 7, "energy_change_ev": -0.073, "largest_force_left_ev_per_angstrom": 0.027}, "structure_from_the_learned_potential": {"cubic_cell_side_angstrom": 10.063, "positions_angstrom": {"Al": [[2.016, 8.049, 9.096], [4.785, 6.47, 0.114]], "N": [[7.391, 5.927, 5.745], [4.959, 9.867, 7.62], [3.091, 8.38, 6.554], [3.876, 7.839, 9.268], [7.391, 7.909, 2.966], [1.607, 5.819, 2.508], [3.433, 2.208, 3.235], [6.878, 5.095, 3.056]], "O": [[3.522, 5.311, 0.484], [2.039, 4.279, 7.652], [8.705, 7.783, 0.531], [9.489, 4.756, 7.768], [8.331, 7.702, 8.001], [8.293, 3.214, 1.604], [1.148, 9.457, 8.567], [8.477, 10.05, 2.018], [7.049, 8.673, 5.651], [4.407, 3.45, 8.46], [1.941, 3.323, 1.29], [6.004, 1.628, 9.464], [8.05, 3.414, 5.247], [3.009, 0.756, 0.97], [1.305, 6.8, 7.826], [5.233, 0.063, 2.432], [5.459, 7.133, 7.076], [8.854, 0.202, 4.716], [5.277, 0.854, 4.759], [0.933, 1.28, 2.533], [5.358, 7.038, 4.35], [7.022, 3.72, 8.185], [0.19, 1.654, 9.637], [1.538, 3.736, 4.417], [2.4, 1.661, 8.008], [6.552, 6.549, 9.509], [5.968, 3.992, 0.585], [9.489, 5.268, 4.062], [1.64, 6.234, 5.226], [6.108, 2.497, 2.811], [1.972, 1.042, 5.091], [9.985, 1.216, 7.1], [3.507, 2.811, 6.011], [5.121, 7.086, 1.742], [0.035, 8.147, 2.759], [0.981, 5.265, 9.907], [1.742, 7.889, 0.745], [0.491, 8.525, 5.783], [7.497, 0.827, 7.472], [2.503, 8.576, 3.058], [6.794, 9.272, 9.526]], "Sc": [[3.811, 9.059, 1.46], [3.753, 0.312, 6.072], [0.628, 9.882, 4.094], [7.058, 9.773, 3.901], [9.386, 1.654, 1.321], [8.466, 2.628, 6.98], [8.795, 9.405, 6.59], [7.633, 5.674, 7.744]], "Si": [[2.355, 1.871, 1.909], [6.317, 7.213, 5.665], [2.554, 2.523, 4.671], [4.965, 1.458, 3.259], [0.881, 5.21, 8.296], [6.822, 3.727, 1.999], [7.569, 7.862, 9.432], [1.683, 7.51, 6.246], [1.032, 5.252, 4.056], [7.95, 4.885, 4.522], [6.277, 0.362, 8.464], [1.505, 7.533, 2.289], [6.198, 6.729, 2.946], [0.92, 0.97, 8.38], [4.387, 8.259, 7.688], [3.098, 3.08, 7.603], [8.631, 8.421, 2.02], [2.078, 4.931, 1.045], [5.844, 3.213, 9.207]]}}, "structure_relaxed_by_dft": {"cubic_cell_side_angstrom": 10.063, "positions_angstrom": {"Al": [[2.031, 8.05, 9.099], [4.779, 6.482, 0.125]], "N": [[7.406, 5.938, 5.749], [4.973, 9.866, 7.609], [3.097, 8.376, 6.546], [3.883, 7.84, 9.254], [7.37, 7.915, 2.96], [1.599, 5.827, 2.498], [3.424, 2.212, 3.234], [6.865, 5.088, 3.083]], "O": [[3.512, 5.318, 0.467], [2.057, 4.283, 7.665], [8.684, 7.778, 0.525], [9.519, 4.742, 7.723], [8.322, 7.667, 8.001], [8.285, 3.212, 1.624], [1.16, 9.463, 8.588], [8.473, 10.054, 2.014], [7.038, 8.688, 5.648], [4.426, 3.43, 8.46], [1.933, 3.332, 1.275], [6.02, 1.614, 9.467], [8.065, 3.411, 5.262], [2.992, 0.764, 0.965], [1.311, 6.809, 7.812], [5.209, 0.06, 2.435], [5.48, 7.142, 7.078], [8.867, 0.199, 4.72], [5.258, 0.835, 4.769], [0.93, 1.296, 2.537], [5.359, 7.055, 4.36], [7.036, 3.708, 8.199], [0.173, 1.668, 9.634], [1.53, 3.745, 4.426], [2.408, 1.663, 8.023], [6.533, 6.544, 9.504], [5.955, 3.962, 0.602], [9.481, 5.267, 4.062], [1.635, 6.248, 5.21], [6.119, 2.468, 2.833], [1.969, 1.052, 5.096], [9.998, 1.214, 7.104], [3.51, 2.811, 6.016], [5.102, 7.077, 1.758], [0.025, 8.156, 2.739], [0.97, 5.265, 9.893], [1.79, 7.884, 0.748], [0.503, 8.534, 5.77], [7.517, 0.817, 7.474], [2.465, 8.603, 3.061], [6.796, 9.258, 9.506]], "Sc": [[3.799, 9.088, 1.462], [3.749, 0.318, 6.099], [0.65, 9.894, 4.077], [7.05, 9.759, 3.904], [9.375, 1.651, 1.32], [8.482, 2.622, 7.0], [8.805, 9.401, 6.559], [7.664, 5.666, 7.725]], "Si": [[2.347, 1.886, 1.909], [6.319, 7.216, 5.667], [2.55, 2.528, 4.675], [4.95, 1.445, 3.274], [0.892, 5.216, 8.283], [6.813, 3.715, 2.021], [7.557, 7.844, 9.422], [1.688, 7.519, 6.232], [1.025, 5.257, 4.05], [7.948, 4.881, 4.536], [6.294, 0.36, 8.459], [1.493, 7.545, 2.282], [6.179, 6.724, 2.958], [0.922, 0.975, 8.39], [4.394, 8.258, 7.678], [3.108, 3.075, 7.606], [8.612, 8.425, 2.007], [2.07, 4.94, 1.034], [5.863, 3.195, 9.217]]}}, "run_times": ["a learned potential's quench at 7 K/ps in LAMMPS, 4 melts to a run, 4 runs (398 to 401 atoms): 4,934 to 5,042 s each on 4 vCPUs (AMD EPYC).", "a learned potential's quench of 6 small cells in LAMMPS (80 atoms): 306 s on 4 vCPUs (AMD EPYC).", "r²SCAN relaxation, 6 runs (78 to 80 atoms): 20 to 70 s each on 16 vCPUs (AMD EPYC, Intel Xeon).", "r²SCAN single point, 6 runs (78 to 80 atoms): 6 to 14 s each on 16 vCPUs (AMD EPYC, Intel Xeon).", "HSE06 single point, 6 runs (78 to 80 atoms): 14 to 27 s each on 16 vCPUs (AMD EPYC, Intel Xeon)."]}